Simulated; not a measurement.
{"film": "amorphous In–Zn oxide (In:Zn = 5:1)", "defect": "one added O", "series": "Added O atoms in amorphous In–Zn oxide (In:Zn = 5:1), from site to site", "method": "Plane-wave PAW DFT in our DFT code, at the one k-point (¼, ¼, ¼) and at the film's own fixed lattice. r²SCAN found the structures, with the middle of a smooth cutoff at 330 eV in the searches and then at 540 eV. HSE06, DD-PBE0 and HISS are single points at those structures, at 510 eV. DD-PBE0 has 1/ε∞ = 0.244 of exact exchange, by the film's calculated ε∞, and HISS is a double range-separated hybrid. An even number of electrons was relaxed without spin, and then tested for a lower magnetic state in r²SCAN, but in the hybrids only at a peroxide's saddles with a narrow gap. \"HSE06, relaxed\" is no single point, but has each structure converged again in HSE06. At each charge DFT relaxed starting structures about the site. Where a first round of those gave a form of the wanted sort, with an even number of electrons, a learned potential proposed more. The lowest form of that sort was taken, which needn't be the lowest in the cell. Where hops were searched, it then settled, step by step, into any lower minimum that it reaches with its charge kept, either over less than 0.2 eV or, if that minimum is no hop away, by a way no higher than its lowest hop. The film wasn't annealed about it. At −2 the added O is an oxide ion like the rest, and is taken to be the one that is left over when all O are matched to the perfect film's sites by the least movement. At 0 two O are bonded, as a peroxide. The first starts lay within about 3.5 Å of the chosen O, and were followed wherever they relaxed to. The charge −1, which has one hole within 4.2 Å of the added O, was searched from their forms. A single hole counts as trapped if two atoms have at least 0.45 of its spin in r²SCAN, by Hirshfeld's moments. r²SCAN tends to spread a hole, and to distort the film too little about it. It may find none where a hybrid would, and the hybrids' single points may bind one too weakly. That, or a missed form, would make the correlation energy U too low. So a hole was also relaxed in HSE06 directly, with the metals pushed back from one O near the defect, and the spin set there. It began from r²SCAN's lowest minimum, or from the form with no hole, and r²SCAN's starts may include its result. In \"HSE06, relaxed\", levels and comparisons between sites take the lower of the two forms, unless that hole went over 4.2 Å away. Where it's over 0.1 eV the lower, those comparisons leave out the other methods' values that involve this charge, as a film's means always do. They leave out those values in every method where HSE06's hole didn't stay at the defect, and r²SCAN's lies over 0.2 eV above one that spread or went elsewhere. A hop moves the defect by over 1.5 Å, or changes which anions are bonded to each other. It keeps its charge all the way, and in r²SCAN has a barrier back of at least 0.15 eV. Ways on which the charge leaves for a band weren't aimed at, and don't count. An oxide ion often moves by pushing on the next, so any O within 3 Å of it may make that move. But where the spare's own place moves no more than 1.5 Å, it's called a rearrangement, and isn't ranked among the ion's hops. A peroxide's paths were searched without spin, so a lower one on which its two holes part would be missed. A hop's barrier is r²SCAN's highest saddle over the start, with no zero-point energy or correction for images. Where it has several, those within 0.1 eV of that one were tested too, and some lower ones, as where its prefactor is large. So was every saddle at which a peroxide's bond is over 1.6 Å long, or shared with a third O, as the hybrids raise those. Its rate adds the waiting time over any of them that lengthens the wait by a quarter or more in some method. An untested one may still be the slowest. A rate is along that one way, and counts no time in any minimum but the start. A hop's end may fall further. A single hop may be undone, so these aren't the activation energies of diffusion. Climbing-image nudged elastic bands (NEBs) ran towards the likeliest neighbouring minima. A saddle was sought at each hump, and any that converged was relaxed down both sides, until saddles, or NEBs with no hump, joined the two ends, or a few rounds had run. The lowest hops found are given, with each sort of end in turn. Rates are from harmonic transition-state theory with quantum modes and no thermal expansion, times Skodje and Truhlar's tunnelling factor for a parabolic barrier. A prefactor is one saddle's rate divided by exp(−barrier/kT), so it includes the zero-point energy, which the barrier leaves out. Every method's rate has r²SCAN's prefactor, in which any other mode within 15 cm⁻¹ of zero counts as 15. The modes are the whole cell's, at the lower cutoff. Structures and charges are r²SCAN's. A way that was still unjoined after a few rounds of NEBs was dropped, unless those put it under every joined hop, in which case more were run. In, Ga and Zn count as bonded to O, F or N within 2.65, 2.35 and 2.5 Å, and to Cl within 0.35 more. Two anions are bonded within 2.1 Å, or 2.3 with Cl. A metal's count of O leaves out an added O₂. Its bond to O is broken or made if it passes that length by 0.15 Å on both sides.", "film's_making": "The film is modelled by 7 cubic, periodic and stoichiometric cells of 174 atoms, with no surface and no hydrogen of their own. A learned potential cooled each from a melt, at 30 K/ps from 1,900 to 700 K, at no pressure. Most compositions were cooled more slowly, but those like this one then tend to crystallise. 1 more of this film's cells was dropped for beginning to crystallise. r²SCAN relaxed the cells to zero pressure, though a cube keeps a shear stress of about 1 GPa, and aged them: it put a vacancy (neutral, and +2) or a proton at each O, or a hydride beside each metal atom, relaxed, undid that and relaxed again, and kept any form that was over 0.04 eV lower with no O–O or metal–metal bond. A wider search can still find lower ones. A sputtered or ALD film isn't made so, and its structure may differ.", "known_errors": "At 14 sites of seven such defects in two compositions, r²SCAN's search was repeated with about twice the starts and paths. Two, of F and Cl in an O's place, found lower starts and hadn't ended. Of the others' 14 lowest barriers, eight stayed within 0.05 eV, and six fell, by 3 to 23%, so a lower hop is often missed. Converged again in cells four times as large, in r²SCAN at the lower cutoff, 13 barriers moved by 0.06 eV (root mean square; 4% of their mean), and one of them by about 20%. Another, which moves 26 atoms, didn't converge there. At the same structures, 94 r²SCAN barriers, none of them O₂'s, differed in VASP by 0.05 eV (root mean square; 4% of their mean), and the oxide ion's by 9%. Against the RPA at the same structures, 131 barriers of F, Cl, N₂ and the oxide ion differed by 8% in r²SCAN, 4% in HSE06, 5% in DD-PBE0 and 14% in HISS (root mean squares, over their mean of 1.3 eV). But 31 of a peroxide were on average 5% under the RPA's in r²SCAN, and 28% over it in HSE06, 33% in DD-PBE0 and 55% in HISS. These defects' prefactors weren't tested, and nor was the harmonic approximation.", "lab_check": "We know of no measured barrier or rate that is surely this defect's, so these values are unchecked.", "cell": {"atoms": "In60 Zn12 O102", "side_Å": 13.24, "film's_density_g/cm³": 6.63}, "site": "cell 5, site 113, an O that was chosen at random, apart from its cell's others, though its defect then led to a lower form of the cell", "charges": [{"charge": "−2", "start": {"it_is": "an oxide ion", "its_anions": [{"atom": "O", "its_metals_(and_how_many_O_each_has)": "In at 2.07 Å (5 O), In at 2.18 Å (6 O), In at 2.20 Å (6 O)", "Bader_charge_e": -1.29}]}, "other_charges'_lowest_forms,_with_electrons_at_the_conduction_edge": {"0": {"away_Å": 7.1, "over_this_start,_with_that_move_but_no_barrier_eV": {"r²SCAN": 0.88, "HSE06": 0.92, "DD-PBE0": 1.49, "HISS": 1.55, "HSE06, relaxed": 0.97}}, "−1": {"away_Å": 6.2, "over_this_start,_with_that_move_but_no_barrier_eV": {"r²SCAN": 0.92, "HSE06": 1.05, "DD-PBE0": 1.34, "HISS": 1.33, "HSE06, relaxed": 1.05}}}, "search": "43 relaxations at neighbouring places, 32 NEBs and 28 saddles, some of which may be the same", "hops": [{"hop": "the spare oxide ion moves on", "the_spare's_place_moves,_whichever_O_takes_it,_by_Å": 4.5, "saddles_on_the_way": 3, "film's_change": {"furthest_move": "O by 2.66 Å", "move_over_0.5_Å": "14 O and 4 In", "bonds_broken": "10 In–O and 2 Zn–O", "bonds_made": "14 In–O and 4 Zn–O"}, "saddle": {"its_unstable_mode_moves_most": "O", "moving_O's_metals": "Zn at 1.95 Å (5 O), In at 2.10 Å (5 O), In at 2.25 Å (5 O), In at 2.52 Å (6 O), In at 2.60 Å (6 O)", "atoms_within_3.5_Å_of_the_moving_O_xyz": "O 0.00 0.00 0.00; Zn -0.01 1.44 1.31; In -0.46 -1.23 -1.64; In 1.38 -1.48 0.99; In 1.94 1.20 -1.07; O 1.53 -1.83 -1.03; In -2.18 -0.83 1.15; O 1.86 1.67 1.18; O -0.50 -2.13 1.83; O 0.24 1.97 -2.10; O -1.91 1.20 1.82; O -1.91 -2.29 -0.46; O 0.49 0.14 3.10; O -1.34 0.03 -3.04", "imaginary_wavenumber_cm⁻¹": 122}, "end": {"it_is": "an oxide ion", "its_anions": [{"atom": "O", "its_metals_(and_how_many_O_each_has)": "In at 2.19 Å (6 O), In at 2.21 Å (6 O), In at 2.25 Å (6 O), Zn at 2.50 Å (5 O)", "Bader_charge_e": -1.31}]}, "end_over_the_start_eV": {"r²SCAN": 0.52, "HSE06": 0.52, "DD-PBE0": 0.53, "HISS": 0.54}, "barrier_eV": {"r²SCAN": 1.29, "HSE06": 1.35, "DD-PBE0": 1.35, "HISS": 1.46, "HSE06, relaxed": 1.37}, "barrier's_range_across_methods": {"eV": 0.17, "percent_of_their_mean": 12}, "zero-point_change_eV": 0.0, "rates": {"100 °C": {"prefactor_THz": 0.55, "log10_of_the_rate_per_second": {"r²SCAN": -5.7, "HSE06": -6.5, "DD-PBE0": -6.5, "HISS": -8.0, "HSE06, relaxed": -6.7}, "range_in_decades": 2.3}, "250 °C": {"prefactor_THz": 0.54, "log10_of_the_rate_per_second": {"r²SCAN": -0.7, "HSE06": -1.2, "DD-PBE0": -1.2, "HISS": -2.4, "HSE06, relaxed": -1.4}, "range_in_decades": 1.6}, "400 °C": {"prefactor_THz": 0.54, "log10_of_the_rate_per_second": {"r²SCAN": 2.1, "HSE06": 1.6, "DD-PBE0": 1.6, "HISS": 0.8, "HSE06, relaxed": 1.5}, "range_in_decades": 1.3}}, "notes": ["At the end, relaxing in HSE06 led to another structure, with a move of 1.1 Å, so that has no value.", "Much of the cell rearranges on the way, so its barrier and prefactor may depend strongly on the cell's size."]}, {"hop": "the spare oxide ion moves on", "the_spare's_place_moves,_whichever_O_takes_it,_by_Å": 7.12, "saddles_on_the_way": 6, "film's_change": {"furthest_move": "O by 2.76 Å", "move_over_0.5_Å": "22 O, 9 In and 1 Zn", "bonds_broken": "19 In–O and 1 Zn–O", "bonds_made": "18 In–O and 1 Zn–O"}, "saddle": {"its_unstable_mode_moves_most": "O", "moving_O's_metals": "In at 2.08 Å (6 O), In at 2.10 Å (5 O), In at 2.50 Å (6 O)", "atoms_within_3.5_Å_of_the_moving_O_xyz": "O 0.00 0.00 0.00; In -1.90 0.22 -0.82; In 0.49 -1.34 1.54; In -0.14 2.24 1.09; O 0.86 0.60 2.32; O -1.68 2.26 -0.35; In 2.18 -1.58 -1.13; O 0.99 -2.87 0.14; O -1.39 -1.92 -1.95; Zn 2.62 0.96 1.40; O -1.13 0.89 -2.93; O 3.34 -0.23 0.10; Zn 0.53 1.87 -2.83; O -3.15 -1.39 0.08; O 1.42 -1.13 -2.97; O 2.50 1.35 -2.03; O 1.92 2.75 0.97", "imaginary_wavenumber_cm⁻¹": 74}, "end": {"it_is": "an oxide ion", "its_anions": [{"atom": "O", "its_metals_(and_how_many_O_each_has)": "Zn at 1.97 Å (5 O), In at 2.11 Å (5 O), In at 2.21 Å (6 O)", "Bader_charge_e": -1.28}]}, "end_over_the_start_eV": {"r²SCAN": 0.76, "HSE06": 0.59, "DD-PBE0": 0.6, "HISS": 0.41, "HSE06, relaxed": 0.6}, "barrier_eV": {"r²SCAN": 1.67, "HSE06": 1.44, "DD-PBE0": 1.45, "HISS": 1.2}, "barrier's_range_across_methods": {"eV": 0.47, "percent_of_their_mean": 32}, "zero-point_change_eV": 0.09, "rates": {"100 °C": {"prefactor_THz": 0.98, "log10_of_the_rate_per_second": {"r²SCAN": -10.6, "HSE06": -7.5, "DD-PBE0": -7.7, "HISS": -4.2}, "range_in_decades": 6.3}, "250 °C": {"prefactor_THz": 1.5, "log10_of_the_rate_per_second": {"r²SCAN": -3.9, "HSE06": -1.7, "DD-PBE0": -1.8, "HISS": 0.6}, "range_in_decades": 4.5}, "400 °C": {"prefactor_THz": 1.9, "log10_of_the_rate_per_second": {"r²SCAN": -0.2, "HSE06": 1.5, "DD-PBE0": 1.4, "HISS": 3.3}, "range_in_decades": 3.5}}, "notes": ["At the saddle, a run in relaxed HSE06 failed.", "Much of the cell rearranges on the way, so its barrier and prefactor may depend strongly on the cell's size."]}], "barriers_of_the_other_hops_that_were_found,_in_r²SCAN_at_the_lower_cutoff_eV": [2.02, 2.08, 2.12, 2.23], "notes": ["While its hops were searched, it settled 0.15 eV under the first search's lowest form, in r²SCAN, and they start from there.", "In r²SCAN, HSE06, DD-PBE0 and relaxed HSE06, another charge's lowest form lies under the top of every hop that was found, so it may sooner change its charge. Doing so in place may take more."]}, {"charge": "0", "start": {"it_is": "a peroxide ion", "bonds": ["O–O at 1.472 Å"], "its_anions": [{"atom": "O", "its_metals_(and_how_many_O_each_has)": "Zn at 1.98 Å (5 O), Zn at 2.05 Å (5 O), In at 2.22 Å (6 O)", "Bader_charge_e": -0.74}, {"atom": "O", "its_metals_(and_how_many_O_each_has)": "Zn at 2.01 Å (4 O), In at 2.42 Å (5 O), In at 2.44 Å (6 O)", "Bader_charge_e": -0.68}]}, "other_charges'_lowest_forms,_with_electrons_at_the_conduction_edge": {"−1": {"away_Å": 2.4, "over_this_start,_with_that_move_but_no_barrier_eV": {"r²SCAN": 0.04, "HSE06": 0.14, "DD-PBE0": -0.15, "HISS": -0.21, "HSE06, relaxed": 0.09}}, "−2": {"away_Å": 7.1, "over_this_start,_with_that_move_but_no_barrier_eV": {"r²SCAN": -0.88, "HSE06": -0.92, "DD-PBE0": -1.49, "HISS": -1.55, "HSE06, relaxed": -0.97}}}, "search": "36 relaxations at neighbouring places, 13 NEBs and 21 saddles, some of which may be the same", "hops": [{"hop": "the O–O bond passes to another pair of O", "saddles_on_the_way": 1, "film's_change": {"furthest_move": "O by 1.75 Å", "move_over_0.5_Å": "1 O and 1 In", "bonds_broken": "2 In–O", "bonds_made": "1 In–O and 1 Zn–O"}, "saddle": {"its_unstable_mode_moves_most": "O", "bonds": ["O–O at 1.846 Å", "O–O at 2.075 Å"], "its_anions": [{"atom": "O", "its_metals_(and_how_many_O_each_has)": "In at 2.21 Å (5 O), In at 2.23 Å (6 O), In at 2.24 Å (6 O), In at 2.54 Å (5 O)", "Bader_charge_e": -0.99}, {"atom": "O", "its_metals_(and_how_many_O_each_has)": "Zn at 1.95 Å (5 O), Zn at 2.01 Å (5 O), In at 2.21 Å (6 O), Zn at 2.25 Å (5 O)", "Bader_charge_e": -1.1}, {"atom": "O", "its_metals_(and_how_many_O_each_has)": "Zn at 2.08 Å (5 O), In at 2.14 Å (5 O), In at 2.34 Å (6 O)", "Bader_charge_e": -0.7}], "moving_O's_metals": "Zn at 2.08 Å (5 O), In at 2.14 Å (5 O), In at 2.34 Å (6 O)", "atoms_within_3.5_Å_of_the_moving_O_xyz": "O 0.00 0.00 0.00; O 1.24 0.80 -1.10; O -0.85 -1.57 1.05; Zn 0.86 -0.36 1.87; In -1.26 1.24 -1.21; In 1.46 -1.43 -1.15; O 2.40 -1.02 0.70; O -2.69 -0.22 -1.21; O -0.22 -2.49 -1.77; In 2.96 1.12 0.28; O 2.00 1.27 2.25; O -2.78 0.48 1.82; In -3.03 -1.30 0.79; Zn -0.95 -3.26 -0.03", "imaginary_wavenumber_cm⁻¹": 290}, "end": {"it_is": "a peroxide ion", "bonds": ["O–O at 1.488 Å"], "its_anions": [{"atom": "O", "its_metals_(and_how_many_O_each_has)": "In at 2.22 Å (5 O), In at 2.28 Å (5 O), In at 2.30 Å (6 O)", "Bader_charge_e": -0.75}, {"atom": "O", "its_metals_(and_how_many_O_each_has)": "In at 2.09 Å (4 O), Zn at 2.39 Å (5 O)", "Bader_charge_e": -0.65}]}, "end_over_the_start_eV": {"r²SCAN": 0.41, "HSE06": 0.35, "DD-PBE0": 0.35, "HISS": 0.39, "HSE06, relaxed": 0.35}, "barrier_eV": {"r²SCAN": 1.19, "HSE06": 1.61, "DD-PBE0": 1.62, "HISS": 1.98, "HSE06, relaxed": 1.61}, "barrier's_range_across_methods": {"eV": 0.78, "percent_of_their_mean": 49}, "zero-point_change_eV": -0.06, "rates": {"100 °C": {"prefactor_THz": 72.0, "log10_of_the_rate_per_second": {"r²SCAN": -2.2, "HSE06": -7.9, "DD-PBE0": -8.0, "HISS": -12.8, "HSE06, relaxed": -7.9}, "range_in_decades": 10.6}, "250 °C": {"prefactor_THz": 56.0, "log10_of_the_rate_per_second": {"r²SCAN": 2.3, "HSE06": -1.8, "DD-PBE0": -1.9, "HISS": -5.3, "HSE06, relaxed": -1.7}, "range_in_decades": 7.6}, "400 °C": {"prefactor_THz": 50.0, "log10_of_the_rate_per_second": {"r²SCAN": 4.8, "HSE06": 1.6, "DD-PBE0": 1.6, "HISS": -1.1, "HSE06, relaxed": 1.7}, "range_in_decades": 5.9}}}], "barriers_of_the_other_hops_that_were_found,_in_r²SCAN_at_the_lower_cutoff_eV": [1.66, 1.69, 1.95, 1.95, 2.04], "notes": ["In r²SCAN, HSE06, DD-PBE0, HISS and relaxed HSE06, another charge's lowest form lies under the top of every hop that was found, so it may sooner change its charge in a film that has free electrons. Doing so in place may take more."]}], "note_on_the_runs": "A run of rough relaxations has up to four, with the time of all and the steps of the longest.", "run_times": ["rough r²SCAN relaxations of a search, in our DFT code, 21 runs (175 atoms): 221 to 2,074 s each on 4 vCPUs (AMD EPYC, Intel Xeon).", "rough r²SCAN bands, with their saddles and descents, in our DFT code, 45 runs (175 atoms): 171 to 3,888 s each on 4 vCPUs (AMD EPYC, Intel Xeon).", "r²SCAN saddle search and single point, in our DFT code, 3 runs (175 atoms): 204 to 702 s each on 8 vCPUs (AMD EPYC, Intel Xeon).", "single points in HSE06, DD-PBE0, HISS, with the search for lower states, in our DFT code, 6 runs (175 atoms): 38 to 57 s each on one H100.", "HSE06 saddle search and single point, in our DFT code, 2 runs (175 atoms): 29 to 32 s each on one H100.", "r²SCAN relaxation and single point, in our DFT code, 3 runs (175 atoms): 254 to 386 s each on 8 vCPUs (AMD EPYC, Intel Xeon).", "HSE06 relaxation and single point, in our DFT code, 3 runs (175 atoms): 21 to 27 s each on one H100.", "the whole cell's rough r²SCAN force constants, by finite differences, in our DFT code, 5 runs (175 atoms): 198 to 250 s each on one H100."]}